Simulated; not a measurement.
{"formula": "SrInTaO5", "space_group": "C2/c", "property": "lattice thermal conductivity", "of": {"temperature_K": 300}, "method": {"name": "harmonic phonons by finite displacements in r²SCAN", "program": "Our DFT code for the forces and phonopy 4.13 for the interpolation, with our own scripts for the force constants and sums", "known_error": "In our tests of r²SCAN, 11 of 136 crystals with a measured structure had an imaginary mode, and in 7 crystals whose lowest mode was at 20i to 73i cm⁻¹, VASP's lay within 9 cm⁻¹ of it."}, "notes": ["Wavevectors q are in the reciprocal axes of the conventional cell.", "The values leave out spin–orbit coupling.", "The remaining notes are on the crystal's structure and ground state.", "In a wide-gap oxide of Ti, V, Nb, Ta, Mo or W, the gap in r²SCAN is typically 0 to 15% below the measured edge of absorption, by our tests."], "values": {"conductivity_W_per_m_K": null}, "structure": {"cell": {"a": 7.091, "b": 9.601, "c": 7.678, "beta": 113.99}, "sites": [["Sr", "4e", 0, 0.3234, 0.25], ["In", "4e", 0, 0.6885, 0.25], ["Ta", "4a", 0, 0, 0], ["O", "4e", 0, 0.0516, 0.25], ["O", "8f", 0.0956, 0.196, 0.5801], ["O", "8f", 0.2068, 0.4515, 0.9198]], "relaxed_in": "r²SCAN", "starting_structure": "a guess, made by putting other elements into a known structure and scaling its cell"}, "ground_state": {"method": "r²SCAN", "program": "our DFT code", "energy_above_hull_meV_per_atom": 105, "magnetic_order": "none"}, "notes_on_the_results": {"notes": ["No conductivity was calculated, since the Boltzmann equation needs every phonon to be real.", "There are imaginary modes at 1 of the 7 wavevectors that were calculated. The lowest calculated mode is 22i cm⁻¹ at q = (0, 1/2, 0). It has 34% of its kinetic energy on Ta, 32% on Sr, 17% on O and 17% on In, and moves the atoms mostly along c. Sr moves furthest. So the crystal would probably distort at 0 K, unless zero-point motion prevents it. Heat can make such a structure stable, which harmonic phonons can't show."]}, "run_times": {"this_property": ["Our DFT code, r²SCAN single point, 2 runs (16 atoms): 23 s (96 k-points) and 44 s (80 k-points) on 4 vCPUs (AMD EPYC).", "Our DFT code, r²SCAN single point, 135 runs: from 7 s (16 atoms, 96 k-points) to 42 s (64 atoms, 20 k-points) on 16 vCPUs (AMD EPYC), summing to 47 min.", "Our DFT code, r²SCAN DFPT permittivity and Born charges with their ground state (16 atoms, 45 k-points, further k-points of its own for the field's response): 17 s on 16 vCPUs (AMD EPYC).", "phonopy, phonon spectrum and thermal properties from given force constants (16 atoms): 5 s on 4 vCPUs (AMD EPYC).", "phonopy, phonon density of states from given force constants (16 atoms): 3 s on 4 vCPUs (AMD EPYC).", "Together these used 13 vCPU-hours."]}}